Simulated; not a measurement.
{"material": "I23 Bi₁₂GeO₂₀(110) on R-3m KNdTe₂(10-14)", "family": "junctions of semiconductors and insulators", "design": {"substrate": "KNdTe2", "film": "Bi12GeO20", "fit": 1}, "method": "One abrupt interface between two stoichiometric slabs in vacuum, at 0 K, with the film strained to the substrate. Indices are on the axes of each space group's standard setting. Each crystal was relaxed beforehand in r²SCAN+rVV10 in VASP. The learned potential PET-MAD ranked its faces and endings, and with D3 chose the arrangement, and but for magnetic metals and some other magnets set the film's thinning and inner displacements and each slab's far face, which DFT holds as they are. r²SCAN+rVV10 in our DFT code (PAW, 480 eV, dipole correction) relaxed up to 6 Å on each side of the interface, and the same atoms of each slab alone, for up to three pairs of endings. The values are those of the pair with the highest work of separation less the cost of its two cuts, which is the potential's less what the bare slabs gain in DFT. Band edges are those of the unstrained bulk crystals in HSE06, plus any spin–orbit shift, lined up by the atoms' potentials in each slab's middle, and followed to the interface along any field there. The spin–orbit shifts of Bi₁₂GeO₂₀ are HSE06's own, on that build. They're how far the whole zone's edges move, against the mean potential, when the coupling is turned on. The spin–orbit shifts of KNdTe₂ are from r²SCAN in VASP.", "check_against_measurements": {"summary": "The valence offsets were compared with published measurements on 103 pairs, whatever face was measured, and the conduction offsets on 40, many of them derived from measured gaps. They were 0.91 and 0.93 eV off (root mean square). Half of the valence offsets were within 0.38 eV, but 19 missed by over 1 eV, and the worst by 3.9 eV. Sorted afterwards, those with a face that is said to be made neutral by a partly filled plane, or with a warning of a field, did no better than predicting no change, and those with a gap of over 6 eV were about 1.2 eV off. The work and the dipole are unchecked. About a fifth of the library was added after this comparison: most of its magnets, ordered alloys and semimetals, every crystal of over 24 atoms, and those with Pr, Nd or a noble gas.", "properties": {"valence offset": {"bar": "missed, with a mean error in a change of 0.92 eV, against a bar of 0.35 and 1.76 for predicting no change", "least_change_taken_as_resolved": "0.95 eV"}, "conduction offset": {"bar": "missed, with a mean error in a change of 0.70 eV, against a bar of 0.35 and 1.42 for predicting no change", "least_change_taken_as_resolved": "0.95 eV"}}}, "known_limit": "Our DFT code often warns that a k-mesh, which is shifted off Γ, lacks the crystal's symmetry. For 107 bulk crystals with that warning, the HSE06 gaps were within 0.1 eV of VASP's. Its effect on the slabs is untested.", "warnings": ["The 4f electrons of Nd are held in the core, as for a trivalent atom, by pslibrary's PAW files with an added f projector that was set by agreement with VASP.", "In real KNdTe₂, 4f levels can lie inside this gap, which may then be narrower, and neither code has them.", "Only those faces of Bi₁₂GeO₂₀ that have small cells were tried, so it may have one of lower energy.", "Nothing tests how far the two crystals would react in time, or whether this interface could be grown. Other faces, endings or oxygen contents can give very different values."], "caution": "Some of these results are doubtful; see the notes after them.", "substrate": {"formula": "KNdTe2", "space_group": "R-3m", "lattice_lengths_A": [4.596, 4.596, 24.346], "face": "(10-14)", "cells_in_the_ending": 1, "outer_planes_before_relaxing": "KNdTe₂, KNdTe₂ at 3.5 Å", "on_the_relaxed_bare_face": "each element's outermost atom lies at a depth of 0.0 Å for Te, 0.1 Å for K and 0.5 Å for Nd", "hse06_gap_eV": 1.59, "r2scan_rvv10_gap_without_spin_orbit_coupling_eV": 1.52, "spin_orbit_coupling_included": true, "bare_ionisation_energy_eV": 4.68, "bare_electron_affinity_eV": 3.09}, "film": {"formula": "Bi12GeO20", "space_group": "I23", "lattice_lengths_A": [10.113, 10.113, 10.113], "face": "(110)", "cells_in_the_ending": 1, "outer_planes_before_relaxing": "Bi, O₄ at 0.9 Å, Bi₂ at 1.3 Å, O₂ at 1.8 Å (the cut goes through a plane of Bi₂, and leaves it partly filled, with Bi)", "on_the_relaxed_bare_face": "each element's outermost atom lies at a depth of 0.0 Å for Bi, 0.2 Å for O and 3.6 Å for Ge", "note": "The lattice lengths are the unstrained crystal's, and the bare levels the strained film's.", "hse06_gap_eV": 3.22, "r2scan_rvv10_gap_without_spin_orbit_coupling_eV": 2.82, "spin_orbit_coupling_included": true, "bare_ionisation_energy_eV": 6.14, "bare_electron_affinity_eV": 2.92}, "fit": "2 cells of Bi₁₂GeO₂₀(110) on 3 of KNdTe₂(10-14), with [001] along [20-2-1], in 133.7 Å² and 282 atoms; the film is strained by −3.6% and −4.1% in the plane and +3.6% along its normal", "values": {"valence_offset_eV": -2.21, "conduction_offset_eV": -0.58, "work_of_separation_J_per_m2": 0.65, "shortest_distance_across_A": 2.27, "interface_dipole_eV": -0.74, "alignment": "staggered (type II), with the lower conduction edge in Bi₁₂GeO₂₀ and the higher valence edge in KNdTe₂"}, "standard_errors": {}, "definitions": {"valence_offset_eV": "The film's valence edge less the substrate's.", "conduction_offset_eV": "The film's conduction edge less the substrate's.", "work_of_separation_J_per_m2": "The energy to part the interface into two relaxed slabs, with the film still strained.", "shortest_distance_across_A": "The shortest distance between an atom of the substrate and one of the film.", "interface_dipole_eV": "How far joining raises the film's levels against the substrate's, from where a common vacuum level puts them."}, "search": ["the learned potential PET-MAD, with D3's dispersion, relaxed 32 placings, and has a work of separation of 0.66 J/m² for this one", "KNdTe₂ ends, before relaxing and in one cell of its face, in KNdTe₂, KNdTe₂ at 3.5 Å", "Bi₁₂GeO₂₀ ends, before relaxing and in one cell of its face, in Bi, O₄ at 0.9 Å, Bi₂ at 1.3 Å, O₂ at 1.8 Å (the cut goes through a plane of Bi₂, and leaves it partly filled, with Bi)", "Bi₁₂GeO₂₀ is chiral, and the search may have laid it in either hand", "the potential has no spin, and was given La in place of Nd"], "other_endings": [], "bonding": "shortest distance across 2.27 Å (O–Nd, the film's atom first); contacts within 1.17 times their covalent radii and 0.7 Å of both atoms' shortest: O–Nd 3.0 per nm² at 2.27–2.43 Å, O–K 3.0 per nm² at 2.76–3.10 Å, Bi–Te 1.5 per nm² at 2.87–2.91 Å, Bi–K 0.7 per nm² at 3.68 Å", "structure": {"cell_A": [[0.0, 9.696, 0.0], [-13.787, 0.0, 0.0], [0.0, 0.0, 60.48]], "symbols": "Te K Nd Te Te K Nd Te Te K Nd Te Te K Nd Te Te K Nd Te Te K Nd Te Te K Nd Te Te K Nd Te Te K Nd Te Te K Nd Te Te K Nd Te Te K Nd Te Te K Nd Te Te K Nd Te Te K Nd Te Te K Nd Te Te K Nd Te Te K Nd Te Te K Nd Te Te K Nd Te Te K Nd Te Bi O O O O Bi Bi O O O Bi Bi Bi O Ge O O O O O Bi Bi Bi O O O Bi Bi O O O O Bi Bi O O O O Bi Bi O O O Bi Bi Bi O Ge O O O O O Bi Bi Bi O O O Bi Bi O O O O Bi Bi O O O O Bi Bi O O O Bi Bi Bi O Ge O O O O O Bi Bi Bi O O O Bi Bi O O O O Bi Bi O O O O Bi Bi O O O Bi Bi Bi O Ge O O O O O Bi Bi Bi O O O Bi Bi O O O O Bi Bi O O O O Bi Bi O O O Bi Bi Bi O Ge O O O O O Bi Bi Bi O O O Bi Bi O O O O Bi Bi O O O O Bi Bi O O O Bi Bi Bi O Ge O O O O O Bi Bi Bi O O O Bi Bi O O O O Bi", "substrate_atoms": 84, "positions_from_the_learned_potential_A": [[-6.89, 8.79, 7.85], [-4.59, 6.15, 8.02], [-4.59, 1.19, 8.26], [-6.89, 3.46, 8.18], [-4.6, 1.32, 11.39], [-6.89, 8.4, 11.4], [-6.89, 3.59, 11.41], [-9.2, 5.81, 11.54], [-6.89, 3.62, 14.67], [-4.6, 0.98, 14.81], [-4.6, 5.83, 14.81], [-6.89, 8.04, 14.95], [-4.6, 5.8, 18.0], [-6.89, 3.16, 18.14], [-6.89, 8.01, 18.14], [-9.19, 0.52, 18.28], [-6.89, 7.98, 21.33], [-4.6, 5.34, 21.47], [-4.6, 0.49, 21.47], [-6.89, 2.7, 21.61], [-4.6, 0.51, 24.74], [-6.82, 7.58, 25.0], [-6.82, 2.81, 24.9], [-9.19, 5.01, 24.86], [-6.87, 2.9, 28.11], [-9.28, 0.01, 27.94], [-9.33, 5.24, 28.08], [-7.04, 7.26, 28.8], [-2.29, 8.79, 7.85], [-13.78, 6.15, 8.02], [-13.78, 1.19, 8.26], [-2.3, 3.46, 8.18], [-0.0, 1.32, 11.39], [-2.3, 8.4, 11.4], [-2.3, 3.59, 11.41], [-4.6, 5.81, 11.54], [-2.3, 3.62, 14.67], [-0.0, 0.98, 14.81], [-0.0, 5.83, 14.81], [-2.3, 8.04, 14.95], [-0.0, 5.8, 18.0], [-2.3, 3.16, 18.14], [-2.3, 8.01, 18.14], [-4.6, 0.52, 18.28], [-2.3, 7.98, 21.33], [-0.0, 5.34, 21.47], [-0.0, 0.49, 21.47], [-2.3, 2.7, 21.61], [-0.02, 0.52, 24.72], [-2.29, 7.58, 24.66], [-2.35, 2.77, 25.01], [-4.58, 4.98, 25.02], [-2.35, 2.76, 28.32], [-4.69, 0.21, 28.9], [-4.69, 5.0, 29.24], [-2.57, 7.12, 27.87], [-11.48, 8.79, 7.85], [-9.19, 6.15, 8.02], [-9.19, 1.19, 8.26], [-11.49, 3.46, 8.18], [-9.19, 1.32, 11.39], [-11.49, 8.4, 11.4], [-11.49, 3.59, 11.41], [-0.0, 5.81, 11.54], [-11.49, 3.62, 14.67], [-9.19, 0.98, 14.81], [-9.19, 5.83, 14.81], [-11.49, 8.04, 14.95], [-9.19, 5.8, 18.0], [-11.49, 3.16, 18.14], [-11.49, 8.01, 18.14], [-13.79, 0.52, 18.28], [-11.49, 7.98, 21.33], [-9.19, 5.34, 21.47], [-9.19, 0.49, 21.47], [-11.49, 2.7, 21.61], [-9.17, 0.52, 24.66], [-11.55, 7.59, 24.86], [-11.5, 2.76, 24.8], [-0.02, 4.94, 25.07], [-11.42, 2.72, 27.95], [-13.78, 0.17, 28.41], [-13.72, 4.88, 28.42], [-11.69, 7.24, 28.4], [-4.47, 7.54, 52.63], [-3.76, 9.67, 52.41], [-2.5, 7.27, 52.04], [-0.65, 4.61, 51.69], [-0.66, 0.19, 51.66], [-5.57, 0.75, 51.41], [-5.71, 4.07, 51.21], [-4.8, 5.91, 51.21], [-5.2, 8.44, 50.75], [-3.36, 3.34, 50.5], [-2.28, 9.04, 50.74], [-2.15, 5.44, 50.5], [-7.07, 7.37, 50.07], [-0.8, 7.22, 49.98], [-3.44, 2.36, 49.06], [-8.91, 6.22, 48.88], [-11.76, 6.15, 49.29], [-6.05, 4.33, 49.1], [-0.79, 4.32, 48.98], [-6.1, 7.14, 48.15], [-13.78, 7.34, 48.05], [-4.65, 5.48, 47.81], [-4.48, 8.93, 47.61], [-3.6, 3.28, 47.57], [-1.65, 8.53, 47.3], [-1.85, 5.96, 47.1], [-1.09, 4.04, 46.85], [-1.29, 0.73, 46.53], [-6.03, 0.06, 46.46], [-5.85, 4.74, 46.24], [-4.28, 7.35, 46.14], [-3.42, 0.47, 46.11], [-11.38, 7.1, 45.37], [-2.36, 7.12, 45.32], [-3.42, 5.33, 44.57], [-9.47, 7.36, 44.54], [-1.01, 9.59, 44.45], [-0.82, 4.91, 44.22], [-5.55, 5.57, 44.15], [-5.77, 8.89, 43.83], [-4.99, 1.1, 43.57], [-5.21, 3.68, 43.38], [-3.36, 8.19, 43.11], [-2.38, 4.12, 43.06], [-2.18, 0.63, 42.88], [-0.03, 7.33, 42.66], [-7.64, 7.16, 42.54], [-3.43, 7.22, 41.64], [-2.01, 6.2, 41.54], [-4.84, 6.18, 41.73], [-6.07, 9.15, 41.65], [-0.77, 9.16, 41.62], [-12.99, 7.15, 40.74], [-6.83, 7.33, 40.61], [-4.66, 0.64, 40.39], [-4.48, 4.12, 40.21], [-3.47, 8.19, 40.16], [-1.64, 3.68, 39.89], [-1.86, 1.1, 39.7], [-1.09, 8.89, 39.44], [-1.29, 5.58, 39.12], [-6.03, 4.91, 39.04], [-5.85, 9.59, 38.83], [-11.17, 7.35, 38.73], [-3.42, 5.32, 38.7], [-4.48, 7.1, 37.96], [-9.26, 7.12, 37.91], [-3.42, 0.48, 37.16], [-2.58, 7.36, 37.13], [-1.01, 4.74, 37.04], [-0.82, 0.07, 36.8], [-5.55, 0.72, 36.74], [-5.77, 4.04, 36.42], [-4.98, 5.94, 36.14], [-5.18, 8.52, 35.97], [-3.34, 3.4, 35.71], [-2.4, 8.96, 35.67], [-2.19, 5.54, 35.5], [-6.83, 7.34, 35.21], [-0.57, 7.06, 35.29], [-3.45, 2.33, 34.33], [-8.82, 6.16, 33.97], [-4.86, 1.32, 34.48], [-12.88, 9.07, 34.22], [-7.61, 9.18, 34.17], [-5.91, 7.22, 33.29], [-13.54, 7.2, 33.36], [-4.56, 5.4, 32.86], [-4.47, 8.92, 32.54], [-3.66, 3.16, 32.8], [-1.62, 8.33, 33.03], [-2.87, 5.09, 30.94], [-1.6, 3.66, 31.81], [-1.15, 0.48, 32.12], [-6.05, 0.09, 31.54], [-5.85, 4.73, 31.33], [-4.2, 7.23, 31.21], [-2.75, 9.48, 30.85], [-2.13, 7.3, 30.67], [-11.36, 2.69, 52.63], [-10.66, 4.82, 52.41], [-9.4, 2.42, 52.04], [-7.54, 9.46, 51.69], [-7.55, 5.04, 51.66], [-12.46, 5.6, 51.41], [-12.6, 8.92, 51.21], [-11.7, 1.07, 51.21], [-12.09, 3.59, 50.75], [-10.25, 8.19, 50.5], [-9.17, 4.19, 50.74], [-9.04, 0.59, 50.5], [-0.18, 2.53, 50.07], [-7.7, 2.38, 49.98], [-10.34, 7.21, 49.06], [-2.02, 1.37, 48.88], [-4.86, 1.3, 49.29], [-12.94, 9.17, 49.1], [-7.69, 9.17, 48.98], [-12.99, 2.29, 48.15], [-6.89, 2.49, 48.05], [-11.55, 0.63, 47.81], [-11.37, 4.08, 47.61], [-10.49, 8.12, 47.57], [-8.54, 3.68, 47.3], [-8.75, 1.11, 47.1], [-7.98, 8.89, 46.85], [-8.18, 5.58, 46.53], [-12.93, 4.91, 46.46], [-12.75, 9.59, 46.24], [-11.17, 2.5, 46.14], [-10.32, 5.32, 46.11], [-4.48, 2.25, 45.37], [-9.26, 2.27, 45.32], [-10.31, 0.48, 44.57], [-2.58, 2.51, 44.54], [-7.9, 4.74, 44.45], [-7.71, 0.07, 44.22], [-12.44, 0.72, 44.15], [-12.66, 4.04, 43.83], [-11.89, 5.95, 43.57], [-12.1, 8.53, 43.38], [-10.26, 3.34, 43.11], [-9.28, 8.97, 43.06], [-9.07, 5.48, 42.88], [-6.92, 2.48, 42.66], [-0.75, 2.31, 42.54], [-10.32, 2.37, 41.64], [-8.91, 1.35, 41.54], [-11.73, 1.33, 41.73], [-12.96, 4.3, 41.65], [-7.66, 4.31, 41.62], [-6.1, 2.3, 40.74], [-13.72, 2.49, 40.61], [-11.55, 5.49, 40.39], [-11.37, 8.97, 40.21], [-10.36, 3.34, 40.16], [-8.53, 8.53, 39.89], [-8.75, 5.95, 39.7], [-7.98, 4.04, 39.44], [-8.18, 0.73, 39.12], [-12.93, 0.06, 39.04], [-12.75, 4.74, 38.83], [-4.28, 2.5, 38.73], [-10.32, 0.47, 38.7], [-11.38, 2.25, 37.96], [-2.36, 2.27, 37.91], [-10.31, 5.33, 37.16], [-9.47, 2.51, 37.13], [-7.9, 9.59, 37.04], [-7.71, 4.91, 36.8], [-12.44, 5.57, 36.74], [-12.66, 8.89, 36.42], [-12.02, 1.17, 36.09], [-12.06, 3.71, 35.91], [-10.14, 8.15, 35.64], [-9.29, 4.11, 35.65], [-9.07, 0.61, 35.45], [-13.68, 2.54, 35.2], [-7.63, 2.28, 35.1], [-10.25, 7.16, 34.18], [-2.01, 1.34, 34.23], [-11.68, 6.16, 34.41], [-6.05, 4.29, 34.19], [-1.01, 4.58, 33.74], [-12.88, 2.47, 33.25], [-6.64, 2.41, 33.24], [-11.5, 0.41, 32.67], [-11.92, 4.11, 32.17], [-10.39, 8.1, 32.71], [-8.42, 3.52, 32.36], [-8.97, 0.86, 32.03], [-7.91, 8.79, 32.04], [-7.99, 5.5, 31.72], [-13.5, 4.5, 30.79], [-13.04, 9.37, 31.41], [-11.18, 2.41, 31.26], [-9.48, 4.75, 30.32], [-9.18, 2.49, 30.54]], "relaxed_positions_A": [[-6.89, 8.79, 7.85], [-4.59, 6.15, 8.02], [-4.59, 1.19, 8.26], [-6.89, 3.46, 8.18], [-4.6, 1.32, 11.39], [-6.89, 8.4, 11.4], [-6.89, 3.59, 11.41], [-9.2, 5.81, 11.54], [-6.89, 3.62, 14.67], [-4.6, 0.98, 14.81], [-4.6, 5.83, 14.81], [-6.89, 8.04, 14.95], [-4.6, 5.8, 18.0], [-6.89, 3.16, 18.14], [-6.89, 8.01, 18.14], [-9.19, 0.52, 18.28], [-6.89, 7.98, 21.33], [-4.6, 5.34, 21.47], [-4.6, 0.49, 21.47], [-6.89, 2.7, 21.61], [-4.61, 0.52, 24.69], [-6.84, 7.56, 24.95], [-6.86, 2.76, 24.84], [-9.22, 4.94, 24.83], [-6.98, 2.78, 28.06], [-9.36, -0.01, 27.95], [-9.37, 5.14, 27.99], [-7.13, 7.22, 28.66], [-2.29, 8.79, 7.85], [-13.78, 6.15, 8.02], [-13.78, 1.19, 8.26], [-2.3, 3.46, 8.18], [-0.0, 1.32, 11.39], [-2.3, 8.4, 11.4], [-2.3, 3.59, 11.41], [-4.6, 5.81, 11.54], [-2.3, 3.62, 14.67], [0.0, 0.98, 14.81], [0.0, 5.83, 14.81], [-2.3, 8.04, 14.95], [0.0, 5.8, 18.0], [-2.3, 3.16, 18.14], [-2.3, 8.01, 18.14], [-4.6, 0.52, 18.28], [-2.3, 7.98, 21.33], [0.0, 5.34, 21.47], [0.0, 0.49, 21.47], [-2.3, 2.7, 21.61], [-0.06, 0.52, 24.68], [-2.33, 7.57, 24.63], [-2.38, 2.74, 24.71], [-4.62, 4.91, 25.04], [-2.61, 2.69, 28.03], [-4.66, -0.05, 29.14], [-4.89, 5.01, 29.02], [-2.56, 6.92, 27.83], [-11.48, 8.79, 7.85], [-9.19, 6.15, 8.02], [-9.19, 1.19, 8.26], [-11.49, 3.46, 8.18], [-9.19, 1.32, 11.39], [-11.49, 8.4, 11.4], [-11.49, 3.59, 11.41], [-0.0, 5.81, 11.54], [-11.49, 3.62, 14.67], [-9.19, 0.98, 14.81], [-9.19, 5.83, 14.81], [-11.49, 8.04, 14.95], [-9.19, 5.8, 18.0], [-11.49, 3.16, 18.14], [-11.49, 8.01, 18.14], [-13.79, 0.52, 18.28], [-11.49, 7.98, 21.33], [-9.19, 5.34, 21.47], [-9.19, 0.49, 21.47], [-11.49, 2.7, 21.61], [-9.19, 0.5, 24.64], [-11.58, 7.56, 24.86], [-11.51, 2.7, 24.76], [-0.05, 4.87, 24.99], [-11.51, 2.66, 27.93], [-14.0, 0.04, 28.26], [-13.77, 4.81, 28.2], [-11.76, 7.1, 28.49], [-4.38, 7.49, 52.63], [-3.68, 9.62, 52.42], [-2.42, 7.22, 52.04], [-0.56, 4.57, 51.69], [-0.58, 0.14, 51.66], [-5.49, 0.7, 51.41], [-5.63, 4.03, 51.21], [-4.72, 5.87, 51.21], [-5.12, 8.4, 50.75], [-3.28, 3.3, 50.5], [-2.2, 8.99, 50.74], [-2.06, 5.4, 50.5], [-6.99, 7.33, 50.07], [-0.72, 7.18, 49.98], [-3.36, 2.32, 49.07], [-8.83, 6.17, 48.88], [-11.67, 6.1, 49.3], [-5.97, 4.28, 49.11], [-0.71, 4.27, 48.98], [-6.02, 7.1, 48.16], [-13.7, 7.3, 48.06], [-4.57, 5.44, 47.81], [-4.39, 8.88, 47.62], [-3.52, 3.23, 47.57], [-1.57, 8.49, 47.31], [-1.77, 5.92, 47.1], [-1.01, 4.0, 46.86], [-1.21, 0.69, 46.53], [-5.95, 0.02, 46.46], [-5.77, 4.69, 46.24], [-4.2, 7.3, 46.14], [-3.34, 0.43, 46.11], [-11.29, 7.06, 45.37], [-2.28, 7.07, 45.32], [-3.34, 5.28, 44.57], [-9.39, 7.32, 44.55], [-0.92, 9.55, 44.45], [-0.74, 4.87, 44.22], [-5.47, 5.53, 44.15], [-5.69, 8.84, 43.83], [-4.91, 1.06, 43.57], [-5.13, 3.64, 43.38], [-3.28, 8.14, 43.12], [-2.3, 4.07, 43.06], [-2.1, 0.59, 42.88], [0.05, 7.28, 42.66], [-7.56, 7.11, 42.54], [-3.35, 7.18, 41.64], [-1.93, 6.16, 41.54], [-4.76, 6.14, 41.73], [-5.99, 9.11, 41.65], [-0.68, 9.11, 41.62], [-12.91, 7.1, 40.74], [-6.74, 7.29, 40.62], [-4.58, 0.6, 40.39], [-4.39, 4.07, 40.22], [-3.39, 8.15, 40.16], [-1.56, 3.64, 39.89], [-1.77, 1.06, 39.7], [-1.01, 8.85, 39.45], [-1.21, 5.54, 39.12], [-5.95, 4.87, 39.05], [-5.77, 9.54, 38.83], [-11.09, 7.3, 38.73], [-3.34, 5.28, 38.7], [-4.4, 7.06, 37.96], [-9.18, 7.07, 37.91], [-3.34, 0.44, 37.16], [-2.49, 7.32, 37.14], [-0.92, 4.7, 37.04], [-0.74, 0.02, 36.81], [-5.47, 0.68, 36.74], [-5.69, 4.0, 36.42], [-4.92, 5.9, 36.17], [-5.11, 8.48, 35.96], [-3.25, 3.38, 35.65], [-2.29, 8.92, 35.65], [-2.06, 5.49, 35.47], [-6.78, 7.26, 35.24], [-0.53, 7.12, 35.28], [-3.4, 2.3, 34.27], [-8.71, 6.16, 34.01], [-4.83, 1.3, 34.48], [-12.8, 9.05, 34.25], [-7.54, 9.12, 34.21], [-5.83, 7.16, 33.33], [-13.43, 7.21, 33.38], [-4.5, 5.24, 32.71], [-4.5, 8.79, 32.8], [-3.65, 3.08, 32.71], [-1.55, 8.32, 32.92], [-3.22, 4.91, 30.67], [-2.07, 3.2, 30.84], [-0.94, 0.44, 32.07], [-5.96, 0.03, 31.7], [-5.91, 4.77, 31.21], [-4.04, 7.42, 31.21], [-1.97, 9.38, 30.35], [-2.02, 7.25, 30.62], [-11.28, 2.65, 52.63], [-10.58, 4.78, 52.42], [-9.32, 2.38, 52.04], [-7.46, 9.41, 51.69], [-7.47, 4.99, 51.66], [-12.38, 5.55, 51.41], [-12.52, 8.88, 51.21], [-11.62, 1.02, 51.21], [-12.01, 3.55, 50.75], [-10.17, 8.14, 50.5], [-9.09, 4.15, 50.74], [-8.96, 0.55, 50.5], [-0.1, 2.48, 50.07], [-7.62, 2.33, 49.98], [-10.26, 7.17, 49.07], [-1.93, 1.33, 48.88], [-4.78, 1.26, 49.3], [-12.86, 9.13, 49.11], [-7.6, 9.12, 48.98], [-12.91, 2.25, 48.16], [-6.81, 2.45, 48.06], [-11.47, 0.59, 47.81], [-11.29, 4.04, 47.62], [-10.41, 8.08, 47.57], [-8.46, 3.64, 47.31], [-8.67, 1.07, 47.1], [-7.9, 8.85, 46.86], [-8.1, 5.54, 46.53], [-12.84, 4.87, 46.46], [-12.66, 9.54, 46.24], [-11.09, 2.46, 46.14], [-10.24, 5.28, 46.11], [-4.4, 2.21, 45.37], [-9.18, 2.22, 45.32], [-10.23, 0.44, 44.57], [-2.49, 2.47, 44.55], [-7.82, 4.7, 44.45], [-7.63, 0.02, 44.22], [-12.36, 0.68, 44.15], [-12.58, 4.0, 43.83], [-11.8, 5.9, 43.57], [-12.02, 8.49, 43.38], [-10.18, 3.3, 43.12], [-9.19, 8.92, 43.06], [-8.99, 5.43, 42.88], [-6.84, 2.44, 42.66], [-0.67, 2.26, 42.54], [-10.24, 2.33, 41.64], [-8.83, 1.31, 41.54], [-11.65, 1.29, 41.73], [-12.88, 4.26, 41.65], [-7.58, 4.26, 41.62], [-6.02, 2.26, 40.74], [-13.64, 2.44, 40.62], [-11.47, 5.44, 40.39], [-11.29, 8.92, 40.22], [-10.28, 3.3, 40.16], [-8.45, 8.49, 39.89], [-8.67, 5.91, 39.7], [-7.9, 4.0, 39.45], [-8.1, 0.69, 39.12], [-12.84, 0.02, 39.05], [-12.66, 4.69, 38.83], [-4.2, 2.46, 38.73], [-10.24, 0.43, 38.7], [-11.29, 2.21, 37.96], [-2.28, 2.22, 37.91], [-10.23, 5.28, 37.16], [-9.39, 2.47, 37.14], [-7.82, 9.55, 37.04], [-7.63, 4.87, 36.81], [-12.36, 5.53, 36.74], [-12.58, 8.84, 36.42], [-11.79, 1.05, 36.17], [-11.99, 3.64, 35.96], [-10.05, 8.09, 35.71], [-9.22, 4.07, 35.64], [-9.02, 0.58, 35.5], [-13.79, 2.66, 35.2], [-7.58, 2.27, 35.11], [-10.16, 7.14, 34.23], [-1.97, 1.3, 34.23], [-11.59, 6.14, 34.4], [-5.94, 4.24, 34.16], [-0.59, 4.47, 34.16], [-13.02, 2.31, 33.26], [-6.64, 2.37, 33.23], [-11.39, 0.51, 32.89], [-12.42, 4.04, 32.17], [-10.28, 8.18, 32.82], [-8.37, 3.58, 32.34], [-8.83, 0.96, 32.2], [-7.91, 8.82, 32.11], [-7.98, 5.52, 31.63], [-13.9, 4.19, 30.55], [-12.79, 9.37, 31.57], [-11.2, 2.51, 31.44], [-9.38, 4.7, 30.22], [-9.26, 2.52, 30.61]], "largest_force_eV_per_A": 0.073}, "notes_on_the_results": {"warnings": ["Bi₁₂GeO₂₀'s bare levels, and so the dipole, are those of its partly filled plane, and may be far from a real surface's. So may the line-up, where the crystals hardly bond.", "The joined cell has rearranged, moving an atom of O in Bi₁₂GeO₂₀ by 2.4 Å, and another search could end elsewhere.", "The comparison with measurements had no search of the whole zone, and took every spin–orbit shift from r²SCAN, so it doesn't test how the edges of Bi₁₂GeO₂₀ are found here."]}, "run_times": ["structure search with the learned potential PET-MAD and D3 (282 atoms): 1,833 s on 16 vCPUs (AMD EPYC).", "r²SCAN+rVV10 potentials and edges of a bulk crystal in our DFT code, 2 runs (4 to 33 atoms): 5 to 10 s each on 16 vCPUs (AMD EPYC).", "HSE06 band edges of a bulk crystal in our DFT code (4 atoms): 37 s on 16 vCPUs (AMD EPYC).", "HSE06 band edges of a bulk crystal in our DFT code (33 atoms): 19 s on 60 vCPUs (AMD EPYC).", "r²SCAN+rVV10 relaxation of a slab in our DFT code, 3 runs (84 to 282 atoms): 353 to 2,995 s each on 16 vCPUs (AMD EPYC, Intel Xeon).", "r²SCAN+rVV10 single point of a slab in our DFT code, 3 runs (84 to 282 atoms): 76 to 481 s each on 16 vCPUs (AMD EPYC, Intel Xeon).", "HSE06 band edges of KNdTe₂, at listed points and over the zone, in our DFT code (4 atoms): 17 s on 16 vCPUs (AMD EPYC).", "HSE06 band edges of Bi₁₂GeO₂₀, at listed points and over the zone, in our DFT code (33 atoms): 41 s on 16 vCPUs (AMD EPYC).", "HSE06 band edges of Bi₁₂GeO₂₀ over the zone, without and with spin–orbit coupling, each started from r²SCAN, in our DFT code (33 atoms): 782 s on 16 vCPUs (Intel Xeon)."]}